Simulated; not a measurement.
{"title": "Ordered monolayers of R–SH (R = butyl) on bare rutile SnO₂(110)", "method": "Plane-wave PAW DFT in VASP 6.6.1, at 0 K with no vibrations. rev-vdW-DF2 relaxed the structures, and r²SCAN+rVV10, optB88-vdW and BEEF-vdW are single points on those. The three vdW-DFs use VASP's recommended PAW datasets at 500 eV, and r²SCAN+rVV10 harder ones at 600 eV. The single points have real-space projectors, a dipole correction and on a metal a finer mesh of k-points than the relaxations. Smearing is Gaussian, of 0.15 eV on a metal and otherwise 0.03, and energies are extrapolated to none. At each density, rigid molecules with extended chains were packed from random starts, the learned potential PET-MAD-S with D3 relaxed and varied the best of those, and DFT relaxed the lowest few. The free molecule is the lowest of up to four conformers, with its chain extended. A second search on the potential began from the lowest arrangements of the heads and their protons that it had found with ethyl tails. Where a layer seemed to lie too high it had a further start, which was built from a like layer with another tail or on a like face, or came from a longer search on the potential.", "known_errors": "This kind of calculation missed our marks against measured monolayers, each of which was compared at its measured density, or else at the one with the lowest energy per molecule. For 33 layers the change of work function was off by 0.5 to 0.6 eV (69 to 87%, by the functional), mostly too negative, which is about as poor as guessing one value. Only 8 of those were measured from a clean face, and there rev-vdW-DF2 was off by 0.4 eV (56%). The tilts of 22 were off by 23° (109%), mostly too large. The thicknesses of 13 were off by 18%, and the densities of 18 by 19%, both mostly too small. The energies are unchecked. A second, harder search of 55 random layers found a packing over 0.1 eV lower for 3 of them, by up to 0.3 eV (16%). It moved their changes of work function, which depend strongly on the packing, by about 0.14 eV (12%) on average, and by up to 1.6 eV. Finer k-points moved 16 layers' energies by at most 0.02 eV (0.3% on average). The layer is a perfect crystal with at most three molecules in its cell, on a flat face. So small a cell can space the heads unevenly, which overstates a layer's crowding. A real layer has disordered chains, domains and pinholes, and may rebuild the face, as thiolates do on Cu, Ag and Au by binding adatoms. The search started from the stated form of the head, with acidic protons free to move, so another form may be lower. No barrier to forming the layer, or to its falling apart, was calculated. The energies leave out the entropy that a gas loses on binding, and any solvent, so they don't by themselves say which density forms. ", "face": {"name": "bare rutile SnO₂(110)", "made": "The slab was cut from the bulk crystal, with 4 trilayers, of which the lowest 2 are held. Its back is bare and relaxed. It keeps the lattice constants of r²SCAN+rVV10, and was relaxed again in each layer's own cell.", "caveat": "Binding on this face changes with the number of layers. On the bare slab, split water is bound about 0.1 eV (6%) more weakly than with five or six."}, "molecule": {"formula": "C₄H₁₀S", "smiles": "SCCCC", "R": "butyl"}, "equation": "R–SH → RS* + H*", "notation": "* marks what is on the face, and a negative energy is downhill from the clean face and the gas. The H* is on one of the face's anions. A tilt is from the face's normal, and the thickness runs from the clean face's highest atom to each molecule's highest, both other than H, and is averaged over the cell's molecules. The change of work function is that of the vacuum level over the face, against that under the slab. It leaves out band bending.", "layers": [{"molecules_per_nm²": 4.66, "area_per_molecule_Å²": 21.5, "molecules_in_the_cell": 2, "k_points": "3×3", "energy_of_the_equation_per_molecule_eV": {"rev-vdW-DF2": -1.57, "r²SCAN+rVV10": -1.74, "optB88-vdW": -1.73, "BEEF-vdW": -1.11}, "energy_per_area_in_rev-vdW-DF2_eV_per_nm²": -7.3, "change_of_work_function_eV": {"rev-vdW-DF2": -2.52, "r²SCAN+rVV10": -2.42, "optB88-vdW": -2.53, "BEEF-vdW": -2.37}, "tilt_of_each_tail_degrees": [20, 21], "thickness_Å": 5.8, "gauche_bonds_within_the_cell's_tails": 0, "each_molecule's_bonds_to_the_face_Å": ["S–Sn 2.53", "S–Sn 2.53"], "packings_relaxed_with_the_potential": 428, "DFT's_other_packings_above_it_eV_per_molecule": [0.18, 0.2], "doubts": ["Some of these results are doubtful; see the notes after them."], "notes_on_the_results": {"doubts": ["The layer closes the slab's gap, so electrons pass between the molecules and the slab. These functionals' gaps are too small, so the change of work function may be far off: for a thiol on SnO₂ that transfer made about 1 eV (40%) of it."]}}, {"molecules_per_nm²": 3.11, "area_per_molecule_Å²": 32.2, "molecules_in_the_cell": 2, "k_points": "2×3", "energy_of_the_equation_per_molecule_eV": {"rev-vdW-DF2": -2.07, "r²SCAN+rVV10": -2.31, "optB88-vdW": -2.24, "BEEF-vdW": -1.67}, "energy_per_area_in_rev-vdW-DF2_eV_per_nm²": -6.4, "change_of_work_function_eV": {"rev-vdW-DF2": -1.37, "r²SCAN+rVV10": -1.37, "optB88-vdW": -1.37, "BEEF-vdW": -1.3}, "tilt_of_each_tail_degrees": [57, 54], "thickness_Å": 4.2, "gauche_bonds_within_the_cell's_tails": 0, "each_molecule's_bonds_to_the_face_Å": ["S–Sn 2.50", "S–Sn 2.51"], "packings_relaxed_with_the_potential": 423, "DFT's_other_packings_above_it_eV_per_molecule": [0.01, 0.05]}, {"molecules_per_nm²": 2.33, "area_per_molecule_Å²": 42.9, "molecules_in_the_cell": 1, "k_points": "3×3", "energy_of_the_equation_per_molecule_eV": {"rev-vdW-DF2": -2.26, "r²SCAN+rVV10": -2.54, "optB88-vdW": -2.44, "BEEF-vdW": -1.8}, "energy_per_area_in_rev-vdW-DF2_eV_per_nm²": -5.3, "change_of_work_function_eV": {"rev-vdW-DF2": -1.33, "r²SCAN+rVV10": -1.31, "optB88-vdW": -1.33, "BEEF-vdW": -1.26}, "tilt_of_each_tail_degrees": [69], "thickness_Å": 3.1, "gauche_bonds_within_the_cell's_tails": 0, "each_molecule's_bonds_to_the_face_Å": ["S–Sn 2.49"], "packings_relaxed_with_the_potential": 170, "DFT's_other_packings_above_it_eV_per_molecule": [0.07, 0.07, 0.1]}], "between_the_densities": {"molecules_per_nm²_with_the_lowest_energy_per_molecule": {"rev-vdW-DF2": 2.33, "r²SCAN+rVV10": 2.33, "optB88-vdW": 2.33, "BEEF-vdW": 2.33}, "one_density_is_within_0.05_eV_of_the_lowest_in_every_method": true, "energy_of_each_added_molecule_eV": {"from 2.33 to 3.11 per nm²": {"rev-vdW-DF2": -1.5, "r²SCAN+rVV10": -1.6, "optB88-vdW": -1.7, "BEEF-vdW": -1.3}, "from 3.11 to 4.66 per nm²": {"rev-vdW-DF2": -0.6, "r²SCAN+rVV10": -0.6, "optB88-vdW": -0.7, "BEEF-vdW": 0.0}}, "note": "An added molecule's energy is a small difference between two layers, which magnifies their errors several times."}, "structure_of_one_layer": {"molecules_per_nm²": 4.66, "cell_Å": [[5.242, 3.666, 0.0], [-3.845, 5.499, 0.0], [0.0, 0.0, 36.0]], "atoms_Å": ["O 0.70 4.58 1.00 held", "Sn 2.62 1.83 2.57 held", "Sn 2.01 5.50 2.16 held", "O 3.22 3.77 2.29 held", "O 0.80 7.23 2.29 held", "O 0.70 4.58 3.62 held", "O 2.62 1.83 4.56 held", "Sn 0.70 4.58 5.63 held", "Sn 1.31 0.92 5.90 held", "O 1.25 6.58 5.74 held", "O 2.76 4.42 5.75 held", "O 2.62 1.83 7.17 held", "O 0.69 4.58 7.81", "Sn 2.62 1.83 9.22", "Sn 2.01 5.50 9.15", "O 3.18 3.81 9.22", "O 0.83 7.19 9.23", "O 0.70 4.58 10.52", "O -1.23 7.33 11.29", "Sn 0.69 4.59 12.62", "Sn 1.31 0.91 12.55", "O 1.23 6.59 12.59", "O 2.78 4.41 12.58", "O 2.60 1.84 13.97", "O 3.32 6.41 1.00 held", "Sn 5.24 3.67 2.57 held", "Sn -0.61 3.67 2.16 held", "O 0.59 1.94 2.29 held", "O -1.82 5.39 2.29 held", "O 3.32 6.41 3.62 held", "O 5.24 3.67 4.56 held", "Sn 3.32 6.42 5.63 held", "Sn 3.93 2.75 5.90 held", "O -1.37 4.74 5.74 held", "O 0.14 2.59 5.75 held", "O 5.24 3.67 7.17 held", "O 3.32 6.42 7.81", "Sn 5.24 3.67 9.22", "Sn -0.62 3.67 9.15", "O 0.56 1.98 9.22", "O -1.79 5.35 9.22", "O 3.31 6.42 10.52", "O 1.39 9.17 11.29", "Sn 3.32 6.41 12.62", "Sn 3.92 2.75 12.55", "O -1.37 4.76 12.58", "O 0.14 2.57 12.60", "O 5.24 3.65 13.97", "S 0.94 4.32 15.12", "C 0.07 5.56 16.15", "C 0.72 5.74 17.52", "C -0.21 6.48 18.48", "C 0.47 6.80 19.81", "H -0.98 5.23 16.24", "H 0.09 6.51 15.60", "H 1.00 4.76 17.96", "H 1.66 6.31 17.40", "H -0.56 7.42 18.00", "H -1.11 5.87 18.66", "H 0.80 5.88 20.32", "H -0.20 7.33 20.50", "H 1.36 7.43 19.66", "S 3.15 6.73 15.12", "C 4.04 5.49 16.13", "C 4.41 6.02 17.51", "C 4.87 4.88 18.43", "C 5.37 5.40 19.78", "H 4.95 5.21 15.59", "H 3.38 4.61 16.21", "H 5.22 6.76 17.41", "H 3.56 6.55 17.99", "H 4.04 4.17 18.58", "H 5.67 4.31 17.92", "H 6.22 6.09 19.65", "H 5.71 4.57 20.43", "H 4.58 5.94 20.31", "H 2.16 2.47 14.59", "H 5.68 3.01 14.59"]}, "run_times": ["rev-vdW-DF2 relaxation of a molecule in VASP, with the learned potential PET-MAD-S choosing the steps, 2 runs (15 atoms): 190 to 277 s each on 32 vCPUs (AMD EPYC).", "single points of a molecule in VASP, in rev-vdW-DF2, optB88-vdW, BEEF-vdW (15 atoms): 207 s on 32 vCPUs (Intel Xeon).", "single points of a molecule in VASP, in r²SCAN+rVV10 (15 atoms): 176 s on 32 vCPUs (Intel Xeon).", "search over packings with the learned potential PET-MAD-S and D3, 12 runs (66 to 102 atoms): 414 to 1,049 s each on 32 vCPUs (AMD EPYC, Intel Xeon).", "rev-vdW-DF2 relaxation in VASP, with the learned potential PET-MAD-S choosing the steps, 13 runs (63 to 102 atoms): 415 to 2,237 s each on 32 vCPUs (AMD EPYC, Intel Xeon).", "rev-vdW-DF2 relaxation in VASP, with the learned potential PET-MAD-S choosing the steps, 4 runs (48 atoms): 499 to 1,003 s each on 16 vCPUs (AMD EPYC, Intel Xeon).", "single points in VASP, in rev-vdW-DF2, optB88-vdW, BEEF-vdW, 4 runs (63 to 102 atoms): 760 to 1,603 s each on 32 vCPUs (AMD EPYC).", "single points in VASP, in r²SCAN+rVV10, 6 runs (48 to 102 atoms): 837 to 2,222 s each on 32 vCPUs (AMD EPYC, Intel Xeon).", "single points in VASP, in rev-vdW-DF2, with spin, 3 runs (63 to 102 atoms): 327 to 1,063 s each on 32 vCPUs (AMD EPYC).", "single points in VASP, in rev-vdW-DF2, optB88-vdW, BEEF-vdW, 2 runs (48 atoms): 1,096 to 1,299 s each on 16 vCPUs (AMD EPYC, Intel Xeon).", "search over packings with the learned potential PET-MAD-S and D3, 6 runs (57 to 63 atoms): 161 to 480 s each on 16 vCPUs (AMD EPYC, Intel Xeon)."]}